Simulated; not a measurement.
{"reaction": "RhH(CO)3 + SiH4 → RhH2(SiH3)(CO)3", "what": "Oxidative addition in the gas: the metal inserts into the Si–H bond of SiH4.", "about": "One reaction of two uncharged molecules in the gas. The first is a precursor for atomic layer or chemical vapour deposition, a fragment of one or the product of its earlier exchanges, and the other a co-reactant, etchant, by-product or radical that it may meet. Such reactions run where doses overlap, and are only analogues of those on a surface. The reaction was listed by rule, so the same pair may react faster in another way, and its molecules may never have been made. Each is taken as a monomer, though some, such as BH3 and many of Al's, dimerise. Formulas show which atoms are joined, and no multiple bonds.", "method": {"program": "PySCF 2.15.1, in Gaussian basis sets with density fitting. Elements beyond Kr have scalar-relativistic core potentials, and lighter ones no relativity.", "search": "The learned potential OrbMol-v2 searched each molecule's shapes, conformers and spins. It sought the path from random guesses with the bonds half made, and by drawing the free molecules together, and followed each saddle down on both sides. Isomers of one complex are taken to interconvert freely.", "structures": "The lowest few forms of each molecule and the lowest path's saddles were relaxed in ωB97X-D3(BJ), in def2-TZVP with def2-SVP on C and H. So were that path's intermediates, and the reactants' complex and the deepest one where the potential binds them by over 34 kJ/mol, in one whole spin. That functional also gave the harmonic vibrations (by finite differences), the dipoles, the Mayer bond orders and the Hirshfeld charges, whose free atoms are spherical, spin-restricted Hartree–Fock ones.", "energies": "Single points on those structures in def2-TZVPD, with no counterpoise correction. ωB97M-V is the main method, and each molecule has the spin that is lowest in it. Open shells are unrestricted, and so is a singlet saddle, pair's complex or molecule with a partly filled d shell, where ωB97X-D3(BJ) finds that lower. Those states were tested for stability only in that functional, from which the others start. The d⁰ molecules of Cr, Ru and Os were tested too, unless a doubt says otherwise, but are taken as open shells only where all four functionals prefer that by 8 kJ/mol or more, since exact exchange favours it. Other singlet molecules are restricted and untested. r²SCAN has no exact exchange, and usually puts barriers too low. Spin–orbit coupling is left out, but for the levels of free O, OH and halogen atoms, which are from separate first-order PBE0 runs in our DFT code.", "CCSD(T)": "On restricted Hartree–Fock orbitals with a frozen core, in def2-TZVPP, plus MP2's change on going to def2-QZVPP. It isn't extrapolated to a complete basis. Transition metals' outer s and p shells, and the d shells of Ga to Br and In to I, are correlated in these valence bases with no counterpoise correction, which overbinds their saddles and complexes (by up to 26 kJ/mol, or 39%, in a few tests in MP2).", "thermal_terms": "Ideal gases at 1 bar, of rigid rotors with unscaled harmonic vibrations, each in one conformer. The entropy of modes under about 100 cm⁻¹ is damped by Grimme's formula. All the methods share these terms.", "rates": "Transition-state theory from the free reactants over each saddle, with Eckart's tunnelling. That is in series with their meeting, as hard spheres 5 Å across, and with the products' parting, by detailed balance with such a meeting (or for a single product, with its falling apart at kT/h). They're forward rates, in the limit of high pressure, with any complex in a steady state. An error of 10 kJ/mol changes one eightfold at 300 °C. The shared entropies' error can be tenfold too, and isn't in the spread."}, "known_errors": ["Against measurements on small molecules, ωB97M-V missed three of our five marks. Its reaction enthalpies are off by 7 kJ/mol on average (8%) in 27 cases with no transition metal, which passed, and by 20 (24%) in 14 with one, which missed. Its 16 rates of abstraction are off threefold on average, which passed. Its 12 other rates are off twentyfold, and their changes between like cases by 106%, which missed. The worst are its only two of transition metals: Ti(NMe2)4 with NH3 is ten million times too slow, for no known reason, and Fe(CO)4 with H2, which changes spin, 20,000 times too fast. Its 20 activation energies are off by 7 kJ/mol (42%), which missed. In that order CCSD(T), which lacks that Ti case, is off by 6%, 16%, elevenfold, eightfold and 21%. Four more cases have no calculated rate. Nearly all the rates are of silanes and germanes, and none is of Mo, W, Ru, Rh or Ir, nor of an exchange between centres, a silylation, an addition to an oxo or a transfer of O.", "In 47 random cases with a rate, most of them small, a separate search from other random starts gave one over ten times higher in 1 (2%), by 300,000 times, and over ten times lower in 2.", "DFT refines only the potential's lowest saddle for a stage, unless that fails. "], "molecules": {"RhH(CO)3": {"spin": "singlet", "charges_e": ["Rh +0.07"], "dipole_D": 0.82, "symmetry_number": 2}, "SiH4": {"spin": "singlet", "reacting_bonds": ["Si–H 1.48 Å, order 0.96"], "charges_e": ["Si +0.29"], "dipole_D": 0.0, "symmetry_number": 12}, "RhH2(SiH3)(CO)3": {"spin": "singlet", "reacting_bonds": ["Rh–Si 2.37 Å, order 0.82", "Rh–H 1.58 Å, order 0.79"], "charges_e": ["Rh +0.17"], "dipole_D": 2.21, "symmetry_number": 1}}, "the_parted_bond_in_the_product": "Si–H 2.44 Å, order 0.10", "reaction_enthalpy_at_298_K_kJ_mol": {"ωB97M-V": -59.0, "PW6B95-D3(BJ)": -40.9, "PBE0-D3(BJ)": -57.5, "r²SCAN-D4": -64.4, "CCSD(T)": -59.5, "range": "23.5 kJ/mol, 42% of their mean size", "signs": "agree"}, "of_which_zero_point_kJ_mol": 9.7, "reaction_entropy_at_298_K_J_mol_K": -143.5, "ωB97M-V_reaction_free_energy_at_1_bar_kJ_mol": {"100 °C": -5.1, "200 °C": 9.8, "300 °C": 24.5, "400 °C": 39.1}, "paths": [{"whole_spin": "singlet", "tries": 64, "path": "The lowest found. A lower one may exist.", "stages": [{"no_barrier": "On the potential the free reactants can fall together into the product with no barrier. ωB97X-D3(BJ) single points at 18 places on that approach, from +1 to -85 kJ/mol over those molecules in their lowest spins, show none over 4 kJ/mol, though one between two of them wouldn't show, and that functional and basis tend to bind more than ωB97M-V does."}]}], "rates": {"no_saddle": "The methods enter only by the reaction's free energy, so their agreement says nothing of the rate's error.", "°C": [100, 200, 300, 400], "log10_rate_constant_cm3_per_molecule_and_s": {"ωB97M-V": [-9.4, -9.3, -9.3, -9.4], "PW6B95-D3(BJ)": [-9.4, -9.6, -10.0, -10.4], "PBE0-D3(BJ)": [-9.4, -9.3, -9.3, -9.5], "r²SCAN-D4": [-9.4, -9.3, -9.3, -9.3], "CCSD(T)": [-9.4, -9.3, -9.3, -9.4], "range": [0.0, 0.3, 0.7, 1.1]}, "ωB97M-V_log10_chance_per_collision": [0.0, 0.0, 0.0, -0.2], "ωB97M-V_limited_at_300_°C_by": "the reactants' meeting, so this is only a ceiling, and the need to line up can make the real rate far lower"}, "doubts": ["A single product has to lose its energy in collisions, so at a reactor's low pressure the rate can be far lower, or the product may fall apart in another way."], "run_times": ["search over shapes, conformers and spins, with the learned potential OrbMol-v2, 3 runs (5 to 13 atoms): 13 to 65 s each on 4 vCPUs (AMD EPYC, Intel Xeon).", "ωB97X-D3(BJ) relaxations and vibrations, and single points in four functionals, in PySCF (8 atoms): 1,799 s on 16 vCPUs (Intel Xeon).", "ωB97X-D3(BJ) relaxations and vibrations, and single points in four functionals, in PySCF (5 atoms): 24 s on 4 vCPUs (AMD EPYC).", "ωB97X-D3(BJ) relaxations and vibrations, and single points in four functionals, in PySCF (13 atoms): 964 s on 8 vCPUs (AMD EPYC).", "search for a reaction's path, with the learned potential OrbMol-v2 (13 atoms): 346 s on 16 vCPUs (AMD EPYC).", "ωB97X-D3(BJ) single points along a path, in PySCF (13 atoms): 410 s on 8 vCPUs (AMD EPYC).", "CCSD(T) in a triple-zeta basis, and MP2 in that and a quadruple-zeta one, in PySCF, 2 runs (8 to 13 atoms): 935 to 4,074 s each on 16 vCPUs (AMD EPYC).", "CCSD(T) in a triple-zeta basis, and MP2 in that and a quadruple-zeta one, in PySCF (5 atoms): 38 s on 4 vCPUs (AMD EPYC)."]}